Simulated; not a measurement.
{"formula": "Ti3Pt2Si3", "space_group": "Cmcm", "property": "orbital make-up of the electronic states", "method": {"name": "r²SCAN, with Löwdin's projections of the states", "program": "our DFT code", "known_error": "In our tests on 61 crystals, our DFT code and VASP agreed within 0.05 eV on a centre and 1 point on a share nine times in ten, but another choice of orbitals often changes a share by 10 to 60% of itself, and typically moves a centre by 0.1 eV, or by 0.3 for an early metal's d and 0.7 for a metal's p."}, "notes": ["Our DFT code projects the states on free atoms' orbitals, made orthogonal by Löwdin's method, and our own script averages over energy, so counts and shares are approximate.", "A shell's centre is the mean energy of the middle 80% of its filled states, over all its element's atoms, and its marks are the means around their 10% and 90% points. Its count includes its share of the bonds, so a formally empty shell has one too.", "Energies are from the Fermi level, and states are counted down to −12 eV, or −17 for Ti 3d and Si 3p. A shell may have gaps between its marks, so its centre is a mean and needn't be a level. Weight in a distant band can pull a mark far out, and the centre too.", "Densities of states are of both spins, and are converged to about 5%, except beside narrow peaks and in dips. Those at the Fermi level are averaged over about 0.1 eV, so beside a steep edge they take in its tail.", "The rest of the states lies in shells that aren't named, such as most elements' outer s, or in no orbital, as between the atoms. Most metals' empty p shells aren't projected on, so their neighbours' counts and shares take in part of that weight.", "These states are calculated without spin–orbit coupling, which would split Pt 5d."], "values": {"filled_shells": {"Ti 3d": {"electrons_per_atom": 2.9, "centre_eV": -1.84, "lower_mark_eV": -5.7, "upper_mark_eV": -0.3}, "Pt 5d": {"electrons_per_atom": 9.0, "centre_eV": -4.76, "lower_mark_eV": -6.9, "upper_mark_eV": -2.3}, "Si 3p": {"electrons_per_atom": 3.1, "centre_eV": -4.21, "lower_mark_eV": -7.6, "upper_mark_eV": -1.3}}, "states_at_the_fermi_level_per_eV_per_atom": 0.56, "mean_states_per_eV_per_atom_in_ranges_from_the_fermi_level": {"−1.5 to 0 eV": 0.59, "−0.3 to 0 eV": 0.54, "0 to 0.3 eV": 0.59, "0 to 1.5 eV": 0.71}, "shares_at_the_fermi_level_percent": {"Ti 3d": 74, "Pt 5d": 10, "Si 3p": 9, "the rest": 7}, "states_at_the_fermi_level_per_eV_per_atom_of_its_element": {"Ti 3d": 1.1, "Pt 5d": 0.22, "Si 3p": 0.13}}, "structure": {"cell": {"a": 3.808, "b": 10.078, "c": 12.537}, "sites": [["Ti", "4c", 0, 0.1385, 0.25], ["Ti", "8f", 0, 0.44, 0.1215], ["Pt", "8f", 0, 0.2746, 0.5934], ["Si", "4c", 0, 0.8646, 0.25], ["Si", "8f", 0, 0.1001, 0.0427]], "relaxed_in": "r²SCAN", "starting_structure": "a guess, made by putting other elements into a known structure and scaling its cell"}, "ground_state": {"method": "r²SCAN", "program": "our DFT code", "energy_above_hull_meV_per_atom": 68, "magnetic_order": "none"}, "notes_on_the_results": {"notes": ["Within 1.5 eV of the Fermi level the density of states, per eV and atom and averaged over about 0.1 eV, is highest (1.41) at the upper end of that range. Within 1.5 eV of the Fermi level it is lowest (0.32) at +0.45 eV."]}, "run_times": {"this_property": ["Our DFT code, r²SCAN single point with density of states (16 atoms, 300 k-points, 1,944-point k-mesh for the density of states): 37 s on 16 vCPUs (AMD EPYC)."]}}